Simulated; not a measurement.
{"material": "P-62m CaP(10-10) on R3c BiFeO₃(11-20)", "family": "junctions of semiconductors and insulators", "design": {"substrate": "BiFeO3", "film": "CaP", "fit": 1}, "method": "One abrupt interface between two stoichiometric slabs in vacuum, at 0 K, with the film strained to the substrate. Indices are on the axes of each space group's standard setting. Each crystal was relaxed beforehand in r²SCAN+rVV10 in VASP. The learned potential PET-MAD ranked its faces and endings, and with D3 chose the arrangement, and but for magnetic metals and some other magnets set the film's thinning and inner displacements and each slab's far face, which DFT holds as they are. r²SCAN+rVV10 in our DFT code (PAW, 480 eV, dipole correction) relaxed up to 6 Å on each side of the interface, and the same atoms of each slab alone, for up to three pairs of endings. The values are those of the pair with the highest work of separation less the cost of its two cuts, which is the potential's less what the bare slabs gain in DFT. Band edges are those of the unstrained bulk crystals in HSE06, plus any spin–orbit shift from r²SCAN in VASP, lined up by the atoms' potentials in each slab's middle, and followed to the interface along any field there.", "check_against_measurements": {"summary": "The valence offsets were compared with published measurements on 103 pairs, whatever face was measured, and the conduction offsets on 40, many of them derived from measured gaps. They were 0.91 and 0.93 eV off (root mean square). Half of the valence offsets were within 0.38 eV, but 19 missed by over 1 eV, and the worst by 3.9 eV. Sorted afterwards, those with a face that is said to be made neutral by a partly filled plane, or with a warning of a field, did no better than predicting no change, and those with a gap of over 6 eV were about 1.2 eV off. The work and the dipole are unchecked. About a fifth of the library was added after this comparison: most of its magnets, ordered alloys and semimetals, every crystal of over 24 atoms, and those with Pr, Nd or a noble gas.", "properties": {"valence offset": {"bar": "missed, with a mean error in a change of 0.92 eV, against a bar of 0.35 and 1.76 for predicting no change", "least_change_taken_as_resolved": "0.95 eV"}, "conduction offset": {"bar": "missed, with a mean error in a change of 0.70 eV, against a bar of 0.35 and 1.42 for predicting no change", "least_change_taken_as_resolved": "0.95 eV"}}}, "known_limit": "Our DFT code often warns that a k-mesh, which is shifted off Γ, lacks the crystal's symmetry. For 107 bulk crystals with that warning, the HSE06 gaps were within 0.1 eV of VASP's. Its effect on the slabs is untested.", "warnings": ["HSE06 can miss a magnet's gap by over 1 eV. It makes those of iron(III)'s and chromium(III)'s oxides too wide, and those of manganese(II)'s compounds too narrow.", "Nothing tests how far the two crystals would react in time, or whether this interface could be grown. Other faces, endings or oxygen contents can give very different values."], "caution": "Some of these results are doubtful; see the notes after them.", "substrate": {"formula": "BiFeO3", "space_group": "R3c", "lattice_lengths_A": [5.558, 5.558, 13.717], "face": "(11-20)", "cells_in_the_ending": 1, "outer_planes_before_relaxing": "O₂, O at 0.9 Å, Bi₂Fe₂ at 1.3 Å, O at 1.7 Å (the cut goes through a plane of O₃, and leaves it partly filled, with O₂)", "on_the_relaxed_bare_face": "each element's outermost atom lies at a depth of 0.0 Å for O, 0.7 Å for Bi and 1.2 Å for Fe", "space_group_note": "The group is that without the spins. The cell was relaxed in a magnetic order of lower symmetry.", "hse06_gap_eV": 3.38, "r2scan_rvv10_gap_without_spin_orbit_coupling_eV": 1.89, "spin_orbit_coupling_included": false, "bare_ionisation_energy_eV": 6.52, "bare_electron_affinity_eV": 3.14}, "film": {"formula": "CaP", "space_group": "P-62m", "lattice_lengths_A": [7.626, 7.626, 5.704], "face": "(10-10)", "cells_in_the_ending": 1, "outer_planes_before_relaxing": "CaP₂, Ca at 0.3 Å, Ca₂P₂ at 2.4 Å", "on_the_relaxed_bare_face": "each element's outermost atom lies at a depth of 0.0 Å for Ca and 0.0 Å for P", "note": "The lattice lengths are the unstrained crystal's, and the bare levels the strained film's.", "hse06_gap_eV": 1.03, "r2scan_rvv10_gap_without_spin_orbit_coupling_eV": 0.59, "spin_orbit_coupling_included": false, "bare_ionisation_energy_eV": 3.29, "bare_electron_affinity_eV": 2.26}, "fit": "1 cell of CaP(10-10) on 1 of BiFeO₃(11-20), with [0001] along [1-10-1], in 44.0 Å² and 118 atoms; the film is strained by +3.4% and −2.1% in the plane and −0.5% along its normal", "values": {"valence_offset_eV": 2.22, "conduction_offset_eV": -0.14, "work_of_separation_J_per_m2": 2.24, "shortest_distance_across_A": 2.18, "interface_dipole_eV": -1.01, "alignment": "between types I and II, as the two conduction edges are nearly level"}, "standard_errors": {}, "definitions": {"valence_offset_eV": "The film's valence edge less the substrate's.", "conduction_offset_eV": "The film's conduction edge less the substrate's.", "work_of_separation_J_per_m2": "The energy to part the interface into two relaxed slabs, with the film still strained.", "shortest_distance_across_A": "The shortest distance between an atom of the substrate and one of the film.", "interface_dipole_eV": "How far joining raises the film's levels against the substrate's, from where a common vacuum level puts them."}, "search": ["the learned potential PET-MAD, with D3's dispersion, relaxed 48 placings of 3 pairs of endings, and has a work of separation of 2.23 J/m² for this one", "BiFeO₃ ends, before relaxing and in one cell of its face, in O₂, O at 0.9 Å, Bi₂Fe₂ at 1.3 Å, O at 1.7 Å (the cut goes through a plane of O₃, and leaves it partly filled, with O₂)", "CaP ends, before relaxing and in one cell of its face, in CaP₂, Ca at 0.3 Å, Ca₂P₂ at 2.4 Å", "the potential has no spin, and was given Ga in place of Fe"], "other_endings": ["in the same DFT with BiFeO₃ ending in O, O at 0.4 Å, O at 1.3 Å, Bi₂Fe₂ at 1.7 Å (the cut goes through a plane of O₂, and leaves it partly filled, with O), which ranks 0.40 J/m² behind: valence offset +2.35 eV, conduction offset −0.01 eV, dipole −1.62 eV and work of separation 1.87 J/m², with a bare ionisation energy of 7.25 eV for BiFeO₃ and P–O nearest across (its joined cell's furthest atom, of O, moved 0.71 Å; less sure, for a field in a slab, next to no gap in the joined cell and states deep in a bare slab's gap)", "in the same DFT with BiFeO₃ ending in O, O at 0.4 Å, O at 1.1 Å, Bi₂Fe₂ at 1.5 Å (the cut goes through a plane of O₃, and leaves it partly filled, with O), which ranks 0.53 J/m² behind: valence offset +2.06 eV, conduction offset −0.30 eV, dipole −1.97 eV and work of separation 1.77 J/m², with a bare ionisation energy of 7.32 eV for BiFeO₃ and P–O nearest across (its joined cell's furthest atom, of O, moved 0.66 Å; less sure, for a field in a slab, next to no gap in the joined cell, states deep in a bare slab's gap and the start of a reaction or of mixing)"], "bonding": "shortest distance across 2.18 Å (Ca–O, the film's atom first); contacts within 1.17 times their covalent radii and 0.7 Å of both atoms' shortest: Ca–O 11.4 per nm² at 2.18–2.52 Å, P–Fe 2.3 per nm² at 2.53 Å, Ca–Fe 2.3 per nm² at 2.95 Å, P–Bi 2.3 per nm² at 2.95 Å", "magnetism": ["bulk BiFeO₃ is antiferromagnetic, with 4.0 µB on Fe, which came lowest from 6 collinear starts in VASP's r²SCAN before it was relaxed, by 89 meV for each magnetic atom; longer and non-collinear orders weren't tried, and the real crystal's may differ", "in our DFT code's spheres, which differ from VASP's, its magnetic atoms nearest the interface have 3.5 to 3.8 µB on Fe, against 3.5 to 3.7 µB on Fe at the bare face; inside the slab they have 3.7 µB on Fe", "BiFeO₃'s cells are counted as magnetic ones, and its slab's moments needn't cancel", "BiFeO₃'s edges leave out spin–orbit coupling", "with spins started as in the bulk, the joined cell has 0.0 µB, and its parts 0.0"], "moments_of_the_structures_atoms_bohr_magnetons": [-0.19, 0.23, -0.17, -0.0, -0.0, 3.45, -3.48, 0.03, 0.17, 0.08, 0.02, -0.05, -0.08, -0.0, 0.0, 3.66, -3.72, 0.06, 0.07, 0.04, -0.07, -0.06, -0.06, -0.0, -0.0, 3.74, -3.74, 0.06, 0.06, 0.06, -0.06, -0.06, -0.06, -0.0, 0.0, 3.74, -3.74, 0.06, 0.06, 0.07, -0.06, -0.07, -0.06, 0.0, 0.0, 3.72, -3.74, 0.07, 0.08, 0.06, -0.07, -0.06, -0.01, -0.0, -0.0, 3.67, -3.73, 0.01, 0.03, -0.04, -0.04, -0.08, 0.05, 0.0, 0.0, 3.75, -3.54, 0.1, -0.07, 0.14, 0.0, -0.02, -0.02, 0.01, -0.0, -0.0, -0.0, -0.0, 0.0, -0.0, -0.0, 0.0, -0.0, 0.0, 0.0, -0.0, 0.0, 0.0, -0.0, -0.0, -0.0, -0.0, -0.0, -0.0, -0.0, -0.0, -0.0, -0.0, 0.0, -0.0, -0.0, 0.0, -0.0, 0.0, -0.0, -0.0, 0.0, -0.0, -0.0, 0.0, -0.01, -0.01, 0.0, 0.0, 0.0, -0.07, -0.03, -0.0], "structure": {"cell_A": [[5.586, 0.0, 0.0], [0.056, 7.88, 0.0], [0.0, 0.0, 57.6]], "symbols": "O O O Bi Bi Fe Fe O O O O O O Bi Bi Fe Fe O O O O O O Bi Bi Fe Fe O O O O O O Bi Bi Fe Fe O O O O O O Bi Bi Fe Fe O O O O O O Bi Bi Fe Fe O O O O O O Bi Bi Fe Fe O O O Ca P P Ca Ca Ca P P Ca P P Ca Ca P P Ca Ca Ca P P Ca P P Ca Ca P P Ca Ca Ca P P Ca P P Ca Ca P P Ca Ca Ca P P Ca P P Ca", "substrate_atoms": 70, "positions_from_the_learned_potential_A": [[3.67, 6.38, 6.85], [1.52, 2.33, 6.69], [0.54, 4.79, 7.17], [2.46, 4.11, 7.54], [2.62, 0.01, 7.98], [0.3, 2.05, 7.98], [5.26, 6.23, 7.75], [0.27, 0.14, 7.97], [2.01, 6.15, 9.12], [4.52, 2.69, 9.02], [1.66, 2.66, 9.34], [4.8, 6.05, 9.58], [3.37, 0.37, 10.22], [0.06, 7.84, 10.64], [0.07, 3.96, 10.6], [3.12, 6.07, 10.62], [3.11, 2.25, 10.57], [3.37, 4.19, 10.99], [4.91, 2.11, 11.72], [1.76, 6.56, 11.92], [4.55, 6.59, 12.1], [2.11, 2.11, 12.25], [0.61, 4.24, 12.99], [2.86, 3.97, 13.37], [2.83, 0.03, 13.37], [0.33, 2.19, 13.37], [0.36, 6.13, 13.37], [0.58, 0.3, 13.76], [2.14, 6.05, 14.5], [4.52, 2.65, 14.64], [1.73, 2.65, 14.88], [4.93, 6.05, 15.03], [3.37, 0.3, 15.77], [0.04, 0.03, 16.15], [0.07, 3.97, 16.15], [3.15, 6.13, 16.15], [3.13, 2.19, 16.15], [3.4, 4.24, 16.53], [4.9, 2.11, 17.27], [1.76, 6.59, 17.42], [4.55, 6.59, 17.66], [2.11, 2.11, 17.81], [0.61, 4.24, 18.55], [2.86, 3.97, 18.93], [2.83, 0.03, 18.93], [0.33, 2.19, 18.93], [0.36, 6.13, 18.93], [0.58, 0.3, 19.31], [2.14, 6.05, 20.05], [4.54, 2.62, 20.17], [1.76, 2.6, 20.4], [4.92, 6.01, 20.55], [3.42, 0.24, 21.46], [0.03, 0.04, 21.8], [0.14, 3.99, 21.61], [3.19, 6.14, 21.63], [3.17, 2.21, 21.65], [3.48, 4.2, 21.97], [4.89, 2.05, 22.7], [1.9, 6.07, 23.08], [4.55, 6.3, 23.22], [2.04, 2.18, 23.19], [0.04, 4.19, 24.15], [3.38, 4.59, 24.2], [2.76, 0.7, 24.57], [0.21, 2.3, 24.4], [0.52, 6.12, 24.41], [1.5, 2.01, 25.79], [0.46, 0.18, 24.42], [4.25, 2.14, 25.54], [5.5, 4.13, 50.91], [1.59, 1.96, 50.86], [3.8, 1.96, 50.87], [2.73, 7.33, 50.71], [2.7, 3.46, 48.69], [5.48, 0.81, 48.76], [1.06, 5.9, 48.85], [4.39, 5.89, 48.84], [2.73, 7.14, 46.71], [1.55, 1.93, 46.58], [3.84, 1.92, 46.57], [5.51, 4.47, 46.43], [5.48, 0.53, 44.53], [1.58, 5.87, 44.38], [3.87, 5.87, 44.38], [2.7, 3.18, 44.24], [2.73, 7.37, 42.19], [5.51, 4.71, 42.2], [1.02, 1.94, 42.19], [4.37, 1.93, 42.19], [2.7, 3.18, 40.15], [1.58, 5.87, 40.0], [3.87, 5.86, 40.0], [5.48, 0.53, 39.86], [5.5, 4.47, 37.95], [1.55, 1.93, 37.81], [3.84, 1.93, 37.81], [2.73, 7.12, 37.67], [2.71, 3.43, 35.62], [5.48, 0.77, 35.62], [1.05, 5.88, 35.62], [4.39, 5.87, 35.62], [2.73, 7.12, 33.58], [1.55, 1.93, 33.43], [3.84, 1.92, 33.43], [5.51, 4.47, 33.29], [5.48, 0.52, 31.42], [1.57, 5.89, 31.22], [3.87, 5.88, 31.22], [2.71, 3.22, 31.14], [2.73, 7.42, 29.04], [5.5, 4.71, 29.0], [1.04, 1.97, 29.21], [4.38, 1.95, 29.18], [2.81, 3.17, 27.1], [1.5, 5.87, 26.76], [3.77, 6.0, 26.74], [5.55, 0.63, 26.77]], "relaxed_positions_A": [[3.67, 6.38, 6.85], [1.52, 2.33, 6.69], [0.54, 4.79, 7.17], [2.46, 4.11, 7.54], [2.62, 0.01, 7.98], [0.3, 2.05, 7.98], [5.26, 6.23, 7.75], [0.27, 0.14, 7.97], [2.01, 6.15, 9.12], [4.52, 2.69, 9.02], [1.66, 2.66, 9.34], [4.8, 6.05, 9.58], [3.37, 0.37, 10.22], [0.06, 7.84, 10.64], [0.07, 3.96, 10.6], [3.12, 6.07, 10.62], [3.11, 2.25, 10.57], [3.37, 4.19, 10.99], [4.91, 2.11, 11.72], [1.76, 6.56, 11.92], [4.55, 6.59, 12.1], [2.11, 2.11, 12.25], [0.61, 4.24, 12.99], [2.86, 3.97, 13.37], [2.83, 0.03, 13.37], [0.33, 2.19, 13.37], [0.36, 6.13, 13.37], [0.58, 0.3, 13.76], [2.14, 6.05, 14.5], [4.52, 2.65, 14.64], [1.73, 2.65, 14.88], [4.93, 6.05, 15.03], [3.37, 0.3, 15.77], [0.04, 0.03, 16.15], [0.07, 3.97, 16.15], [3.15, 6.13, 16.15], [3.13, 2.19, 16.15], [3.4, 4.24, 16.53], [4.9, 2.11, 17.27], [1.76, 6.59, 17.42], [4.55, 6.59, 17.66], [2.11, 2.11, 17.81], [0.61, 4.24, 18.55], [2.86, 3.97, 18.93], [2.83, 0.03, 18.93], [0.33, 2.19, 18.93], [0.36, 6.13, 18.93], [0.58, 0.3, 19.31], [2.14, 6.05, 20.05], [4.52, 2.68, 20.16], [1.76, 2.63, 20.4], [4.92, 5.96, 20.56], [3.41, 0.24, 21.41], [-0.0, 0.02, 21.94], [0.11, 4.01, 21.61], [3.15, 6.15, 21.66], [3.14, 2.2, 21.67], [3.49, 4.2, 22.03], [4.91, 2.03, 22.7], [1.85, 6.06, 23.12], [4.48, 6.35, 23.26], [2.05, 2.17, 23.26], [0.03, 4.21, 24.18], [3.41, 4.6, 24.24], [2.8, 0.7, 24.64], [0.25, 2.3, 24.41], [0.54, 6.12, 24.5], [1.53, 1.94, 25.88], [0.42, 0.18, 24.39], [4.25, 2.14, 25.58], [5.51, 4.13, 50.96], [1.61, 1.97, 50.91], [3.81, 1.97, 50.92], [2.75, 7.34, 50.76], [2.72, 3.47, 48.74], [5.5, 0.81, 48.81], [1.07, 5.91, 48.9], [4.4, 5.9, 48.89], [2.75, 7.14, 46.76], [1.56, 1.94, 46.63], [3.85, 1.93, 46.63], [5.52, 4.48, 46.49], [5.49, 0.54, 44.58], [1.59, 5.88, 44.44], [3.88, 5.87, 44.43], [2.72, 3.19, 44.29], [2.75, 7.38, 42.24], [5.52, 4.72, 42.25], [1.04, 1.95, 42.25], [4.38, 1.94, 42.24], [2.72, 3.19, 40.2], [1.59, 5.88, 40.06], [3.88, 5.87, 40.06], [5.49, 0.54, 39.91], [5.52, 4.48, 38.01], [1.56, 1.94, 37.86], [3.85, 1.93, 37.86], [2.74, 7.13, 37.72], [2.72, 3.44, 35.67], [5.49, 0.78, 35.68], [1.06, 5.89, 35.67], [4.41, 5.88, 35.67], [2.75, 7.13, 33.63], [1.56, 1.94, 33.49], [3.85, 1.93, 33.48], [5.52, 4.48, 33.34], [5.49, 0.53, 31.47], [1.58, 5.89, 31.27], [3.88, 5.89, 31.27], [2.72, 3.21, 31.18], [2.74, 7.43, 29.1], [5.53, 4.72, 29.06], [1.05, 1.97, 29.24], [4.4, 1.95, 29.2], [2.81, 3.16, 27.14], [1.54, 5.89, 26.8], [3.82, 6.02, 26.79], [5.54, 0.64, 26.83]], "largest_force_eV_per_A": 0.051}, "notes_on_the_results": {"warnings": ["BiFeO₃'s bare levels, and so the dipole, are those of its partly filled plane, and may be far from a real surface's. So may the line-up, where the crystals hardly bond.", "The slab of CaP carries a field, by which its levels are put 0.31 eV higher at the interface than in its middle. The values are less sure for that.", "Alone, the slab of CaP has states deep in its gap, as a face that isn't fully reconstructed does. Its bare levels, the dipole and the work may therefore be far from a real surface's, and so may the line-up where the crystals hardly bond.", "The joined cell has next to no gap in r²SCAN, so the offsets depend on how the states there are filled.", "The joined cell has rearranged, moving an atom of O in BiFeO₃ by 2.9 Å, and another search could end elsewhere.", "Alone, the slab of BiFeO₃ has rearranged, moving an atom of O by 2.6 Å, much as in the joined cell. Its bare levels are that slab's, and the work is measured against it."]}, "run_times": ["structure search with the learned potential PET-MAD and D3 (118 atoms): 673 s on 16 vCPUs (AMD EPYC).", "r²SCAN+rVV10 potentials and edges of a bulk crystal in our DFT code, 2 runs (10 to 12 atoms): 6 to 40 s each on 16 vCPUs (AMD EPYC).", "HSE06 band edges of a bulk crystal in our DFT code, 2 runs (10 to 12 atoms): 13 to 28 s each on 16 vCPUs (AMD EPYC).", "r²SCAN+rVV10 relaxation of a slab in our DFT code, 7 runs (48 to 118 atoms): 41 to 1,914 s each on 16 vCPUs (AMD EPYC, Intel Xeon).", "r²SCAN+rVV10 single point of a slab in our DFT code, 6 runs (48 to 118 atoms): 46 to 1,618 s each on 16 vCPUs (Intel Xeon).", "r²SCAN+rVV10 single point of a slab in our DFT code (118 atoms): 11,486 s on 16 vCPUs (Intel Xeon)."]}